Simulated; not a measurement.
{"material": "F-43m BP(110) on F-43m ZnSe(110)", "family": "junctions of semiconductors and insulators", "design": {"substrate": "ZnSe", "film": "BP", "fit": 1}, "method": "One abrupt interface between two stoichiometric slabs in vacuum, at 0 K, with the film strained to the substrate. Indices are on the axes of each space group's standard setting. Each crystal was relaxed beforehand in r²SCAN+rVV10 in VASP. The learned potential PET-MAD ranked its faces and endings, and with D3 chose the arrangement, and but for magnetic metals and some other magnets set the film's thinning and inner displacements and each slab's far face, which DFT holds as they are. r²SCAN+rVV10 in our DFT code (PAW, 480 eV, dipole correction) relaxed up to 6 Å on each side of the interface, and the same atoms of each slab alone, for up to three pairs of endings. The values are those of the pair with the highest work of separation less the cost of its two cuts, which is the potential's less what the bare slabs gain in DFT. Band edges are those of the unstrained bulk crystals in HSE06, plus any spin–orbit shift from r²SCAN in VASP, lined up by the atoms' potentials in each slab's middle, and followed to the interface along any field there.", "check_against_measurements": {"summary": "The valence offsets were compared with published measurements on 103 pairs, whatever face was measured, and the conduction offsets on 40, many of them derived from measured gaps. They were 0.91 and 0.93 eV off (root mean square). Half of the valence offsets were within 0.38 eV, but 19 missed by over 1 eV, and the worst by 3.9 eV. Sorted afterwards, those with a face that is said to be made neutral by a partly filled plane, or with a warning of a field, did no better than predicting no change, and those with a gap of over 6 eV were about 1.2 eV off. The work and the dipole are unchecked. About a fifth of the library was added after this comparison: most of its magnets, ordered alloys and semimetals, every crystal of over 24 atoms, and those with Pr, Nd or a noble gas.", "properties": {"valence offset": {"bar": "missed, with a mean error in a change of 0.92 eV, against a bar of 0.35 and 1.76 for predicting no change", "least_change_taken_as_resolved": "0.95 eV"}, "conduction offset": {"bar": "missed, with a mean error in a change of 0.70 eV, against a bar of 0.35 and 1.42 for predicting no change", "least_change_taken_as_resolved": "0.95 eV"}}}, "known_limit": "Our DFT code often warns that a k-mesh, which is shifted off Γ, lacks the crystal's symmetry. For 107 bulk crystals with that warning, the HSE06 gaps were within 0.1 eV of VASP's. Its effect on the slabs is untested.", "warnings": ["Nothing tests how far the two crystals would react in time, or whether this interface could be grown. Other faces, endings or oxygen contents can give very different values."], "substrate": {"formula": "ZnSe", "space_group": "F-43m", "lattice_lengths_A": [5.645, 5.645, 5.645], "face": "(110)", "cells_in_the_ending": 1, "outer_planes_before_relaxing": "ZnSe, ZnSe at 2.0 Å", "on_the_relaxed_bare_face": "each element's outermost atom lies at a depth of 0.0 Å for Se and 0.6 Å for Zn", "hse06_gap_eV": 2.34, "r2scan_rvv10_gap_without_spin_orbit_coupling_eV": 1.87, "spin_orbit_coupling_included": true, "bare_ionisation_energy_eV": 6.18, "bare_electron_affinity_eV": 3.83}, "film": {"formula": "BP", "space_group": "F-43m", "lattice_lengths_A": [4.527, 4.527, 4.527], "face": "(110)", "cells_in_the_ending": 1, "outer_planes_before_relaxing": "BP, BP at 1.6 Å", "on_the_relaxed_bare_face": "each element's outermost atom lies at a depth of 0.0 Å for P and 0.5 Å for B", "note": "The lattice lengths are the unstrained crystal's, and the bare levels the strained film's.", "hse06_gap_eV": 1.95, "r2scan_rvv10_gap_without_spin_orbit_coupling_eV": 1.38, "spin_orbit_coupling_included": false, "bare_ionisation_energy_eV": 6.24, "bare_electron_affinity_eV": 4.29}, "fit": "3 cells of BP(110) on 2 of ZnSe(110), with [1-1-2] along [001], in 45.1 Å² and 124 atoms; the film is strained by +1.8% and +1.8% in the plane and −0.4% along its normal", "values": {"valence_offset_eV": 0.7, "conduction_offset_eV": 0.31, "work_of_separation_J_per_m2": 0.92, "shortest_distance_across_A": 2.09, "interface_dipole_eV": 0.76, "alignment": "staggered (type II), with the lower conduction edge in ZnSe and the higher valence edge in BP"}, "standard_errors": {}, "definitions": {"valence_offset_eV": "The film's valence edge less the substrate's.", "conduction_offset_eV": "The film's conduction edge less the substrate's.", "work_of_separation_J_per_m2": "The energy to part the interface into two relaxed slabs, with the film still strained.", "shortest_distance_across_A": "The shortest distance between an atom of the substrate and one of the film.", "interface_dipole_eV": "How far joining raises the film's levels against the substrate's, from where a common vacuum level puts them."}, "search": ["the learned potential PET-MAD, with D3's dispersion, relaxed 32 placings, and has a work of separation of 0.93 J/m² for this one", "ZnSe ends, before relaxing and in one cell of its face, in ZnSe, ZnSe at 2.0 Å", "BP ends, before relaxing and in one cell of its face, in BP, BP at 1.6 Å"], "other_endings": [], "bonding": "shortest distance across 2.09 Å (B–Se, the film's atom first); contacts within 1.17 times their covalent radii and 0.7 Å of both atoms' shortest: B–Se 2.2 per nm² at 2.09 Å, B–Zn 2.2 per nm² at 2.12 Å, P–Zn 4.4 per nm² at 2.26–2.57 Å, P–Se 2.2 per nm² at 2.38 Å", "structure": {"cell_A": [[0.0, 5.645, 0.0], [-7.983, 0.0, 0.0], [0.0, 0.0, 53.76]], "symbols": "Zn Se Zn Se Zn Se Zn Se Zn Se Zn Se Zn Se Zn Se Zn Se Zn Se Zn Se Zn Se Zn Se Zn Se Zn Se Zn Se Zn Se Zn Se Zn Se Zn Se B P B P B P B P B P B P B P B P B P B P B P B P B P B P B P B P B P B P B P B P B P B P B P B P B P B P B P B P B P B P B P B P B P B P B P B P B P B P B P B P B P B P", "substrate_atoms": 40, "positions_from_the_learned_potential_A": [[-2.0, 3.24, 7.15], [-0.0, 4.36, 6.52], [-3.99, 5.63, 8.59], [-2.0, 1.41, 8.69], [-1.99, 2.83, 10.69], [-3.99, 4.25, 10.64], [-3.99, 0.0, 12.66], [-2.0, 1.41, 12.66], [-2.0, 2.82, 14.65], [-3.99, 4.23, 14.65], [-3.99, 0.0, 16.65], [-2.0, 1.41, 16.65], [-2.0, 2.82, 18.64], [-3.99, 4.23, 18.64], [-3.96, 0.04, 20.6], [-1.97, 1.43, 20.65], [-2.04, 2.81, 22.68], [-3.98, 4.22, 22.56], [-3.9, 4.7, 24.98], [-2.25, 1.06, 24.44], [-5.99, 3.24, 7.15], [-3.99, 4.36, 6.52], [-7.98, 5.63, 8.59], [-5.99, 1.41, 8.69], [-5.99, 2.83, 10.69], [-7.98, 4.25, 10.64], [0.0, 0.0, 12.66], [-5.99, 1.41, 12.66], [-5.99, 2.82, 14.65], [0.0, 4.23, 14.65], [0.0, 0.0, 16.65], [-5.99, 1.41, 16.65], [-5.99, 2.82, 18.64], [0.0, 4.23, 18.64], [-0.03, 5.63, 20.61], [-6.01, 1.38, 20.65], [-5.98, 2.96, 22.48], [-0.04, 4.3, 22.66], [-7.93, 0.34, 24.47], [-6.34, 2.34, 24.89], [-0.18, 0.79, 46.79], [-7.37, 2.5, 47.24], [-0.05, 3.43, 45.56], [-7.34, 5.27, 45.55], [-0.05, 0.61, 43.95], [-7.36, 2.49, 43.95], [-0.05, 3.43, 42.36], [-7.36, 5.31, 42.36], [-0.05, 0.61, 40.76], [-7.36, 2.49, 40.76], [-0.05, 3.43, 39.17], [-7.36, 5.31, 39.17], [-0.05, 0.61, 37.58], [-7.36, 2.49, 37.58], [-0.05, 3.43, 35.98], [-7.36, 5.31, 35.98], [-0.05, 0.61, 34.39], [-7.36, 2.49, 34.39], [-0.05, 3.43, 32.79], [-7.36, 5.31, 32.79], [-0.05, 0.61, 31.2], [-7.36, 2.48, 31.21], [-0.05, 3.43, 29.63], [-7.37, 5.3, 29.61], [-0.04, 0.59, 27.99], [-7.37, 2.44, 28.05], [-0.08, 3.48, 26.6], [-7.24, 5.2, 26.47], [-2.84, 4.55, 46.79], [-2.05, 0.61, 47.24], [-2.71, 1.54, 45.56], [-2.02, 3.39, 45.55], [-2.71, 4.38, 43.95], [-2.04, 0.61, 43.95], [-2.71, 1.55, 42.36], [-2.04, 3.43, 42.36], [-2.71, 4.37, 40.76], [-2.04, 0.6, 40.76], [-2.71, 1.55, 39.17], [-2.04, 3.43, 39.17], [-2.71, 4.37, 37.58], [-2.04, 0.6, 37.58], [-2.71, 1.55, 35.98], [-2.04, 3.43, 35.98], [-2.71, 4.37, 34.39], [-2.04, 0.6, 34.39], [-2.71, 1.55, 32.79], [-2.04, 3.43, 32.79], [-2.71, 4.38, 31.21], [-2.04, 0.61, 31.19], [-2.7, 1.57, 29.58], [-2.03, 3.45, 29.61], [-2.68, 4.39, 28.03], [-2.05, 0.63, 27.94], [-2.76, 1.7, 26.34], [-2.07, 3.53, 26.36], [-5.5, 2.67, 46.79], [-4.71, 4.38, 47.24], [-5.37, 5.31, 45.56], [-4.68, 1.51, 45.55], [-5.37, 2.5, 43.95], [-4.7, 4.37, 43.95], [-5.37, 5.32, 42.36], [-4.7, 1.55, 42.36], [-5.37, 2.49, 40.76], [-4.7, 4.37, 40.76], [-5.37, 5.32, 39.17], [-4.7, 1.55, 39.17], [-5.37, 2.49, 37.58], [-4.7, 4.37, 37.58], [-5.37, 5.32, 35.98], [-4.7, 1.55, 35.98], [-5.37, 2.49, 34.39], [-4.7, 4.37, 34.39], [-5.37, 5.32, 32.79], [-4.7, 1.55, 32.79], [-5.37, 2.49, 31.21], [-4.7, 4.37, 31.21], [-5.36, 5.31, 29.62], [-4.69, 1.54, 29.61], [-5.39, 2.52, 28.05], [-4.66, 4.37, 28.05], [-5.29, 5.28, 26.48], [-4.79, 1.5, 26.49]], "relaxed_positions_A": [[-2.0, 3.24, 7.15], [-0.0, 4.36, 6.52], [-3.99, 5.63, 8.59], [-2.0, 1.41, 8.69], [-1.99, 2.83, 10.69], [-3.99, 4.25, 10.64], [-3.99, 0.0, 12.66], [-2.0, 1.41, 12.66], [-2.0, 2.82, 14.65], [-3.99, 4.23, 14.65], [-3.99, 0.0, 16.65], [-2.0, 1.41, 16.65], [-2.0, 2.82, 18.64], [-3.99, 4.23, 18.64], [-3.94, 0.05, 20.62], [-1.96, 1.45, 20.65], [-2.02, 2.81, 22.73], [-3.97, 4.21, 22.56], [-3.92, 4.68, 24.97], [-2.24, 1.04, 24.45], [-5.99, 3.24, 7.15], [-3.99, 4.36, 6.52], [-7.98, 5.63, 8.59], [-5.99, 1.41, 8.69], [-5.99, 2.83, 10.69], [-7.98, 4.25, 10.64], [0.0, 0.0, 12.66], [-5.99, 1.41, 12.66], [-5.99, 2.82, 14.65], [0.0, 4.23, 14.65], [0.0, 0.0, 16.65], [-5.99, 1.41, 16.65], [-5.99, 2.82, 18.64], [0.0, 4.23, 18.64], [-0.03, 5.63, 20.62], [-6.0, 1.37, 20.63], [-5.97, 2.94, 22.46], [-0.02, 4.3, 22.65], [-7.89, 0.37, 24.46], [-6.29, 2.32, 24.85], [-0.18, 0.78, 46.81], [-7.37, 2.49, 47.27], [-0.04, 3.42, 45.59], [-7.33, 5.26, 45.57], [-0.05, 0.61, 43.97], [-7.36, 2.48, 43.98], [-0.04, 3.43, 42.38], [-7.36, 5.3, 42.38], [-0.04, 0.6, 40.79], [-7.36, 2.48, 40.79], [-0.04, 3.43, 39.19], [-7.36, 5.3, 39.19], [-0.04, 0.6, 37.6], [-7.36, 2.48, 37.6], [-0.04, 3.43, 36.01], [-7.36, 5.3, 36.01], [-0.04, 0.6, 34.41], [-7.36, 2.48, 34.41], [-0.04, 3.43, 32.82], [-7.36, 5.3, 32.82], [-0.05, 0.6, 31.22], [-7.36, 2.47, 31.23], [-0.06, 3.42, 29.64], [-7.37, 5.29, 29.62], [-0.05, 0.58, 28.0], [-7.36, 2.43, 28.05], [-0.12, 3.51, 26.66], [-7.25, 5.2, 26.46], [-2.84, 4.55, 46.81], [-2.05, 0.61, 47.27], [-2.7, 1.54, 45.59], [-2.01, 3.38, 45.57], [-2.71, 4.37, 43.97], [-2.04, 0.6, 43.98], [-2.71, 1.55, 42.38], [-2.04, 3.42, 42.38], [-2.71, 4.37, 40.79], [-2.04, 0.6, 40.79], [-2.71, 1.55, 39.19], [-2.04, 3.42, 39.19], [-2.71, 4.37, 37.6], [-2.04, 0.6, 37.6], [-2.71, 1.55, 36.01], [-2.04, 3.42, 36.01], [-2.71, 4.37, 34.41], [-2.04, 0.6, 34.41], [-2.71, 1.55, 32.82], [-2.04, 3.42, 32.82], [-2.71, 4.37, 31.22], [-2.04, 0.6, 31.21], [-2.7, 1.56, 29.59], [-2.03, 3.43, 29.62], [-2.69, 4.39, 28.05], [-2.06, 0.62, 27.96], [-2.77, 1.69, 26.36], [-2.09, 3.52, 26.36], [-5.5, 2.66, 46.81], [-4.71, 4.37, 47.27], [-5.36, 5.3, 45.59], [-4.67, 1.5, 45.57], [-5.37, 2.49, 43.97], [-4.7, 4.36, 43.98], [-5.37, 5.31, 42.38], [-4.7, 1.54, 42.38], [-5.37, 2.49, 40.79], [-4.7, 4.36, 40.79], [-5.37, 5.31, 39.19], [-4.7, 1.54, 39.19], [-5.37, 2.49, 37.6], [-4.7, 4.36, 37.6], [-5.37, 5.31, 36.01], [-4.7, 1.54, 36.01], [-5.37, 2.49, 34.41], [-4.7, 4.36, 34.41], [-5.37, 5.31, 32.82], [-4.7, 1.54, 32.82], [-5.36, 2.49, 31.23], [-4.7, 4.36, 31.23], [-5.36, 5.31, 29.64], [-4.7, 1.54, 29.63], [-5.39, 2.51, 28.05], [-4.67, 4.36, 28.06], [-5.29, 5.27, 26.48], [-4.78, 1.49, 26.51]], "largest_force_eV_per_A": 0.039}, "run_times": ["structure search with the learned potential PET-MAD and D3 (124 atoms): 212 s on 16 vCPUs (Intel Xeon).", "r²SCAN+rVV10 potentials and edges of a bulk crystal in our DFT code, 2 runs (2 atoms): 5 to 6 s each on 16 vCPUs (Intel Xeon).", "HSE06 band edges of a bulk crystal in our DFT code, 2 runs (2 atoms): 6 to 7 s each on 16 vCPUs (AMD EPYC, Intel Xeon).", "r²SCAN+rVV10 relaxation of a slab in our DFT code, 3 runs (40 to 124 atoms): 24 to 338 s each on 16 vCPUs (AMD EPYC, Intel Xeon).", "r²SCAN+rVV10 single point of a slab in our DFT code, 3 runs (40 to 124 atoms): 22 to 121 s each on 16 vCPUs (AMD EPYC, Intel Xeon)."]}